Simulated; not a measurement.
{"material": "Pnnm PtGe₂(010) on R3m InGaZnO₄(11-20)", "family": "metals on semiconductors and insulators", "design": {"substrate": "InGaZnO4", "film": "PtGe2", "fit": 1}, "method": "One abrupt interface between two stoichiometric slabs in vacuum, at 0 K, with the film strained to the substrate. Indices are on the axes of each space group's standard setting. Each crystal was relaxed beforehand in r²SCAN+rVV10 in VASP. The learned potential PET-MAD ranked its faces and endings, and with D3 chose the arrangement, and but for magnetic metals and some other magnets set the film's thinning and inner displacements and each slab's far face, which DFT holds as they are. r²SCAN+rVV10 in our DFT code (PAW, 480 eV, dipole correction) relaxed up to 6 Å on each side of the interface, and the same atoms of each slab alone, for up to three pairs of endings. The values are those of the pair with the highest work of separation less the cost of its two cuts, which is the potential's less what the bare slabs gain in DFT. Band edges are those of the unstrained bulk crystals in HSE06, plus any spin–orbit shift from r²SCAN in VASP, lined up by the atoms' potentials in each slab's middle, and followed to the interface along any field there.", "check_against_measurements": {"summary": "The barriers were compared with published measurements on 249 pairs, whatever face was measured and with a pair's two barriers related by its measured gap, and were 0.45 eV off for electrons and 0.53 for holes (root mean square), with the largest misses on wide gaps. Their differences between two substrates under one metal beat predicting none, though for electrons only narrowly without the gaps of over 5 eV, but those between two metals on one substrate didn't: they were 0.44 eV off against 0.38, though 70% of those measured at 0.2 eV or more had the right sign. The works were compared with those of 62 pairs, mostly from liquid drops on ceramics or glass and then raised by 28% (the median by which the solid metals' calculated surface energies exceed their liquids' measured surface tensions), and were 0.76 J/m² too high on average, most of all on nitrides, SiC and diamond, and their differences were worse than predicting none (1.04 against 0.54 J/m²). The dipole is unchecked. Where two metals' barriers were calculated to differ by 0.65 eV or more, the measured difference was typically a third of that, so a ranking of metals is the calculation's, and may not hold in real contacts. The 25 electron barriers that were calculated at 0.6 eV or less, with 1.5 eV or more for holes, were 0.5 eV too low on average. About a fifth of the library was added after this comparison: most of its magnets, ordered alloys and semimetals, every crystal of over 24 atoms, and those with Pr, Nd or a noble gas. Eleven electron barriers with those metals, seven of them Cr's, were then 0.77 eV off, or 0.43 without Cr on BN, which was 2.2 eV too low. Three more were stopped unfinished.", "properties": {"electron barrier": {"bar": "missed, with an error in a change of substrate of 0.63 eV, against a bar of 0.40 and 1.31 for predicting no change", "least_change_taken_as_resolved": "0.65 eV"}, "hole barrier": {"bar": "missed, with an error in a change of substrate of 0.80 eV, against a bar of 0.40 and 1.71 for predicting no change", "least_change_taken_as_resolved": "0.8 eV"}}, "failed": {"a barrier's change between two metals on one substrate": "an error of 0.44 eV, against a bar of 0.40 and 0.38 for predicting no change", "work of separation": "an error in a change of 1.04 J/m², against a bar of 0.45 and 0.54 for predicting no change"}}, "known_limit": "Against measurements of liquid metals on crystals with a gap, this method's works of separation did worse than predicting no change. They are those of ideal, clean faces, and can be many times the measured ones, above all on diamond, SiC and nitrides. Our DFT code often warns that a k-mesh, which is shifted off Γ, lacks the crystal's symmetry. For 107 bulk crystals with that warning, the HSE06 gaps were within 0.1 eV of VASP's. Its effect on the slabs is untested.", "warnings": ["InGaZnO₄ is a small ordered cell, which stands for a crystal whose mixed atoms are usually disordered. Its gap and band edges may differ from a random one's by a few tenths of an eV.", "Nothing tests how far the two crystals would react in time, or whether this interface could be grown. Other faces, endings or oxygen contents can give very different values."], "caution": "Some of these results are doubtful; see the notes after them.", "substrate": {"formula": "InGaZnO4", "space_group": "R3m", "lattice_lengths_A": [3.31, 3.31, 25.721], "face": "(11-20)", "cells_in_the_ending": 1, "outer_planes_before_relaxing": "InGaZnO₄, InGaZnO₄ at 1.7 Å", "on_the_relaxed_bare_face": "each element's outermost atom lies at a depth of 0.0 Å for O, 0.3 Å for In, 0.3 Å for Ga and 0.4 Å for Zn", "hse06_gap_eV": 2.99, "r2scan_rvv10_gap_without_spin_orbit_coupling_eV": 1.71, "spin_orbit_coupling_included": true, "bare_ionisation_energy_eV": 7.15, "bare_electron_affinity_eV": 4.16}, "film": {"formula": "PtGe2", "space_group": "Pnnm", "lattice_lengths_A": [5.759, 6.216, 2.939], "face": "(010)", "cells_in_the_ending": 1, "outer_planes_before_relaxing": "Ge, Pt at 0.8 Å, Ge at 1.6 Å", "on_the_relaxed_bare_face": "each element's outermost atom lies at a depth of 0.0 Å for Ge and 0.9 Å for Pt", "note": "The lattice lengths are the unstrained crystal's, and the bare levels the strained film's.", "bare_work_function_eV": 4.81}, "fit": "6 cells of PtGe₂(010) on 2 of InGaZnO₄(11-20), with [001] along [1-10-1], in 98.3 Å² and 226 atoms; the film is strained by +0.7% and −3.8% in the plane and +1.5% along its normal", "values": {"electron_barrier_eV": 0.12, "hole_barrier_eV": 2.87, "work_of_separation_J_per_m2": 1.52, "shortest_distance_across_A": 1.85, "interface_dipole_eV": 0.53}, "standard_errors": {"electron_barrier_eV": 0.2, "hole_barrier_eV": 0.2, "interface_dipole_eV": 0.2}, "definitions": {"electron_barrier_eV": "The substrate's conduction edge less the Fermi level.", "hole_barrier_eV": "The Fermi level less the substrate's valence edge.", "work_of_separation_J_per_m2": "The energy to part the interface into two relaxed slabs, with the film still strained.", "shortest_distance_across_A": "The shortest distance between an atom of the substrate and one of the film.", "interface_dipole_eV": "How far joining raises the film's levels against the substrate's, from where a common vacuum level puts them.", "standard_errors": "Rough allowances for tied endings, a field in a slab, charge in r²SCAN's bands or a semimetal's gap on the k-mesh. They aren't statistical, and leave out the method's own error."}, "search": ["the learned potential PET-MAD, with D3's dispersion, relaxed 32 placings, and has a work of separation of 1.47 J/m² for this one", "InGaZnO₄ ends, before relaxing and in one cell of its face, in InGaZnO₄, InGaZnO₄ at 1.7 Å", "PtGe₂ ends, before relaxing and in one cell of its face, in Ge, Pt at 0.8 Å, Ge at 1.6 Å"], "other_endings": [], "bonding": "shortest distance across 1.85 Å (Ge–O, the film's atom first); contacts within 1.17 times their covalent radii and 0.7 Å of both atoms' shortest: Ge–O 5.1 per nm² at 1.85–1.90 Å, Ge–Ga 1.0 per nm² at 2.35 Å, Pt–Zn 3.1 per nm² at 2.69–2.94 Å, Pt–In 2.0 per nm² at 2.72–2.73 Å", "structure": {"cell_A": [[1.911, 8.574, 0.0], [-11.466, 0.0, 0.0], [0.0, 0.0, 43.2]], "symbols": "Zn In Ga O O O O Zn In Ga O O O O Zn In Ga O O O O Zn In Ga O O O O Zn In Ga O O O O Zn In Ga O O O O Zn In Ga O O O O Zn In Ga O O O O Zn In Ga O O O O Zn In Ga O O O O Zn In Ga O O O O Zn In Ga O O O O Zn In Ga O O O O Zn In Ga O O O O Zn In Ga O O O O Zn In Ga O O O O Zn In Ga O O O O Zn In Ga O O O O Zn In Ga O O O O Zn In Ga O O O O Zn In Ga O O O O Zn In Ga O O O O Ge Pt Ge Ge Pt Ge Ge Pt Ge Ge Pt Ge Ge Pt Ge Ge Pt Ge Ge Pt Ge Ge Pt Ge Ge Pt Ge Ge Pt Ge Ge Pt Ge Ge Pt Ge Ge Pt Ge Ge Pt Ge Ge Pt Ge Ge Pt Ge Ge Pt Ge Ge Pt Ge Ge Pt Ge Ge Pt Ge Ge Pt Ge Ge Pt Ge Ge Pt Ge Ge Pt Ge", "substrate_atoms": 154, "positions_from_the_learned_potential_A": [[-11.1, 0.28, 7.17], [-3.8, 3.44, 7.06], [-2.1, 6.02, 7.07], [-3.95, 5.73, 6.94], [-1.9, 7.83, 6.83], [-1.84, 4.18, 6.8], [0.31, 2.14, 6.91], [-0.9, 8.57, 8.45], [-0.93, 3.05, 8.47], [0.92, 6.09, 8.55], [-0.96, 6.1, 8.61], [1.03, 8.07, 8.44], [-4.85, 4.14, 8.78], [-2.82, 2.0, 8.47], [-9.53, 8.55, 10.22], [-3.82, 2.96, 10.23], [-1.92, 6.05, 10.23], [-3.82, 6.18, 10.21], [-1.86, 8.07, 10.16], [-1.95, 4.1, 10.19], [-0.02, 1.94, 10.2], [-2.87, 0.01, 11.86], [-0.96, 3.03, 11.86], [0.96, 6.06, 11.86], [-0.96, 6.07, 11.86], [0.96, 8.02, 11.86], [-4.78, 4.11, 11.86], [-2.87, 1.97, 11.86], [-0.0, 0.01, 13.51], [-3.82, 3.03, 13.51], [-1.91, 6.06, 13.51], [-3.82, 6.07, 13.51], [-1.91, 8.02, 13.51], [-1.91, 4.11, 13.51], [0.0, 1.97, 13.51], [-2.87, 0.01, 15.17], [-0.96, 3.03, 15.17], [0.96, 6.06, 15.17], [-0.96, 6.07, 15.17], [0.96, 8.02, 15.17], [-4.78, 4.11, 15.17], [-2.87, 1.97, 15.17], [-0.0, 0.01, 16.82], [-3.82, 3.03, 16.82], [-1.91, 6.06, 16.82], [-3.82, 6.07, 16.82], [-1.91, 8.02, 16.82], [-1.91, 4.11, 16.82], [0.0, 1.97, 16.82], [-2.87, 0.01, 18.48], [-0.96, 3.03, 18.48], [0.96, 6.06, 18.48], [-0.96, 6.07, 18.48], [0.96, 8.02, 18.48], [-4.78, 4.11, 18.48], [-2.87, 1.97, 18.48], [-9.5, 8.56, 20.09], [-3.81, 3.1, 20.13], [-1.9, 6.02, 20.11], [-3.79, 5.93, 20.11], [-1.94, 8.0, 20.12], [-1.84, 4.06, 20.2], [0.06, 1.95, 20.08], [-2.88, 0.01, 21.71], [-0.92, 2.8, 21.77], [0.95, 6.08, 21.75], [-0.99, 6.1, 21.79], [0.88, 8.04, 21.66], [-4.74, 4.02, 21.97], [-2.92, 1.98, 21.74], [1.86, 8.4, 23.37], [-3.97, 2.64, 23.55], [-1.83, 5.64, 23.38], [-3.55, 6.22, 23.3], [-3.42, 0.18, 23.67], [-1.89, 3.71, 23.57], [0.28, 1.66, 23.13], [-5.37, 0.28, 7.17], [-9.53, 3.44, 7.06], [-7.84, 6.02, 7.07], [-9.68, 5.73, 6.94], [-7.63, 7.83, 6.83], [-7.58, 4.18, 6.8], [-5.42, 2.14, 6.91], [-6.64, 8.57, 8.45], [-6.66, 3.05, 8.47], [-4.81, 6.09, 8.55], [-6.7, 6.1, 8.61], [-4.71, 8.07, 8.44], [0.88, 4.14, 8.78], [-8.55, 2.0, 8.47], [-3.8, 8.55, 10.22], [-9.55, 2.96, 10.23], [-7.65, 6.05, 10.23], [-9.55, 6.18, 10.21], [-7.6, 8.07, 10.16], [-7.68, 4.1, 10.19], [-5.75, 1.94, 10.2], [-8.6, 0.01, 11.86], [-6.69, 3.03, 11.86], [-4.78, 6.06, 11.86], [-6.69, 6.07, 11.86], [-4.78, 8.02, 11.86], [-10.51, 4.11, 11.86], [-8.6, 1.97, 11.86], [-5.73, 0.01, 13.51], [-9.55, 3.03, 13.51], [-7.64, 6.06, 13.51], [-9.55, 6.07, 13.51], [-7.64, 8.02, 13.51], [-7.64, 4.11, 13.51], [-5.73, 1.97, 13.51], [-8.6, 0.01, 15.17], [-6.69, 3.03, 15.17], [-4.78, 6.06, 15.17], [-6.69, 6.07, 15.17], [-4.78, 8.02, 15.17], [-10.51, 4.11, 15.17], [-8.6, 1.97, 15.17], [-5.73, 0.01, 16.82], [-9.55, 3.03, 16.82], [-7.64, 6.06, 16.82], [-9.55, 6.07, 16.82], [-7.64, 8.02, 16.82], [-7.64, 4.11, 16.82], [-5.73, 1.97, 16.82], [-8.6, 0.01, 18.48], [-6.69, 3.03, 18.48], [-4.78, 6.06, 18.48], [-6.69, 6.07, 18.48], [-4.78, 8.02, 18.48], [-10.51, 4.11, 18.48], [-8.6, 1.97, 18.48], [-5.72, 0.05, 20.08], [-9.56, 3.07, 20.15], [-7.63, 6.07, 20.07], [-9.53, 6.08, 20.11], [-7.58, 8.07, 20.24], [-7.67, 4.1, 20.13], [-5.73, 2.01, 20.15], [-8.37, 0.15, 21.78], [-6.69, 3.11, 21.78], [-4.66, 6.0, 21.78], [-6.56, 5.96, 21.6], [-4.66, 7.97, 21.73], [0.92, 4.15, 21.86], [-8.6, 2.11, 21.92], [-3.57, 8.26, 23.43], [-9.67, 3.12, 23.59], [-7.56, 6.13, 23.13], [-9.34, 6.44, 23.19], [-6.86, 7.76, 23.66], [-7.34, 4.37, 23.65], [-6.16, 1.65, 23.3], [-3.67, 5.29, 36.4], [-2.2, 3.46, 35.38], [0.0, 4.45, 34.68], [-3.01, 3.77, 33.1], [0.87, 4.2, 32.32], [-1.25, 3.2, 31.47], [-3.65, 5.35, 30.0], [-2.14, 3.5, 29.15], [0.05, 4.44, 28.32], [-3.04, 3.91, 26.88], [-10.54, 4.07, 25.99], [-1.3, 3.29, 25.32], [-9.09, 6.72, 36.4], [-7.61, 4.89, 35.38], [-5.41, 5.88, 34.68], [-8.43, 5.2, 33.1], [-4.54, 5.63, 32.32], [-6.66, 4.63, 31.47], [-9.07, 6.77, 30.01], [-7.57, 4.91, 29.14], [-5.43, 5.93, 28.37], [-8.54, 5.2, 26.87], [-4.66, 5.72, 26.02], [-6.71, 4.49, 25.42], [-4.31, 2.43, 36.4], [-2.84, 0.6, 35.38], [-0.63, 1.59, 34.68], [-3.65, 0.91, 33.1], [0.24, 1.35, 32.32], [-1.89, 0.35, 31.47], [-4.29, 2.51, 30.0], [-2.79, 0.63, 29.17], [-0.66, 1.62, 28.28], [-3.77, 0.88, 26.93], [-0.11, 1.27, 25.86], [-2.3, 0.13, 25.18], [-9.72, 3.86, 36.4], [-8.25, 2.03, 35.38], [-6.05, 3.02, 34.68], [-9.07, 2.34, 33.1], [-5.18, 2.78, 32.32], [-7.3, 1.78, 31.47], [-9.7, 3.92, 30.0], [-8.19, 2.06, 29.11], [-6.03, 3.04, 28.34], [-9.17, 2.16, 26.71], [-5.04, 2.81, 26.06], [-7.01, 1.72, 24.98], [-3.04, 8.15, 36.4], [-1.56, 6.32, 35.38], [0.64, 7.31, 34.68], [-2.38, 6.63, 33.1], [1.51, 7.06, 32.32], [-0.61, 6.06, 31.47], [-3.0, 8.2, 30.02], [-1.51, 6.33, 29.18], [0.65, 7.32, 28.37], [-2.43, 6.58, 26.9], [1.49, 7.07, 26.04], [-0.61, 6.01, 25.37], [-10.36, 1.0, 36.4], [-6.98, 7.75, 35.38], [-6.69, 0.16, 34.68], [-7.79, 8.05, 33.1], [-3.9, 8.49, 32.32], [-6.03, 7.49, 31.47], [-10.37, 1.1, 29.96], [-6.96, 7.79, 29.16], [-6.68, 0.18, 28.41], [-7.92, 8.14, 26.88], [-3.96, 8.42, 26.1], [-6.14, 7.61, 25.35]], "relaxed_positions_A": [[-11.1, 0.28, 7.17], [-3.8, 3.44, 7.06], [-2.1, 6.02, 7.07], [-3.95, 5.73, 6.94], [-1.9, 7.83, 6.83], [-1.84, 4.18, 6.8], [0.31, 2.14, 6.91], [-0.9, 8.57, 8.45], [-0.93, 3.05, 8.47], [0.92, 6.09, 8.55], [-0.96, 6.1, 8.61], [1.03, 8.07, 8.44], [-4.85, 4.14, 8.78], [-2.82, 2.0, 8.47], [-9.53, 8.55, 10.22], [-3.82, 2.96, 10.23], [-1.92, 6.05, 10.23], [-3.82, 6.18, 10.21], [-1.86, 8.07, 10.16], [-1.95, 4.1, 10.19], [-0.02, 1.94, 10.2], [-2.87, 0.01, 11.86], [-0.96, 3.03, 11.86], [0.96, 6.06, 11.86], [-0.96, 6.07, 11.86], [0.96, 8.02, 11.86], [-4.78, 4.11, 11.86], [-2.87, 1.97, 11.86], [0.0, 0.01, 13.51], [-3.82, 3.03, 13.51], [-1.91, 6.06, 13.51], [-3.82, 6.07, 13.51], [-1.91, 8.02, 13.51], [-1.91, 4.11, 13.51], [0.0, 1.97, 13.51], [-2.87, 0.01, 15.17], [-0.96, 3.03, 15.17], [0.96, 6.06, 15.17], [-0.96, 6.07, 15.17], [0.96, 8.02, 15.17], [-4.78, 4.11, 15.17], [-2.87, 1.97, 15.17], [0.0, 0.01, 16.82], [-3.82, 3.03, 16.82], [-1.91, 6.06, 16.82], [-3.82, 6.07, 16.82], [-1.91, 8.02, 16.82], [-1.91, 4.11, 16.82], [0.0, 1.97, 16.82], [-2.87, 0.01, 18.48], [-0.96, 3.03, 18.48], [0.96, 6.06, 18.48], [-0.96, 6.07, 18.48], [0.96, 8.02, 18.48], [-4.78, 4.11, 18.48], [-2.87, 1.97, 18.48], [-9.5, 8.58, 20.11], [-3.81, 3.08, 20.14], [-1.9, 6.02, 20.12], [-3.8, 5.95, 20.09], [-1.94, 8.0, 20.11], [-1.85, 4.06, 20.19], [0.05, 1.96, 20.05], [-2.89, -0.0, 21.73], [-0.93, 2.81, 21.78], [0.96, 6.07, 21.74], [-0.98, 6.09, 21.78], [0.87, 8.03, 21.64], [-4.73, 4.03, 21.94], [-2.92, 1.96, 21.74], [1.8, 8.4, 23.4], [-3.96, 2.67, 23.55], [-1.79, 5.67, 23.41], [-3.53, 6.23, 23.27], [-3.41, 0.09, 23.68], [-1.86, 3.72, 23.58], [0.28, 1.64, 23.06], [-5.37, 0.28, 7.17], [-9.53, 3.44, 7.06], [-7.84, 6.02, 7.07], [-9.68, 5.73, 6.94], [-7.63, 7.83, 6.83], [-7.58, 4.18, 6.8], [-5.42, 2.14, 6.91], [-6.64, 8.57, 8.45], [-6.66, 3.05, 8.47], [-4.81, 6.09, 8.55], [-6.7, 6.1, 8.61], [-4.71, 8.07, 8.44], [0.88, 4.14, 8.78], [-8.55, 2.0, 8.47], [-3.8, 8.55, 10.22], [-9.55, 2.96, 10.23], [-7.65, 6.05, 10.23], [-9.55, 6.18, 10.21], [-7.6, 8.07, 10.16], [-7.68, 4.1, 10.19], [-5.75, 1.94, 10.2], [-8.6, 0.01, 11.86], [-6.69, 3.03, 11.86], [-4.78, 6.06, 11.86], [-6.69, 6.07, 11.86], [-4.78, 8.02, 11.86], [-10.51, 4.11, 11.86], [-8.6, 1.97, 11.86], [-5.73, 0.01, 13.51], [-9.55, 3.03, 13.51], [-7.64, 6.06, 13.51], [-9.55, 6.07, 13.51], [-7.64, 8.02, 13.51], [-7.64, 4.11, 13.51], [-5.73, 1.97, 13.51], [-8.6, 0.01, 15.17], [-6.69, 3.03, 15.17], [-4.78, 6.06, 15.17], [-6.69, 6.07, 15.17], [-4.78, 8.02, 15.17], [-10.51, 4.11, 15.17], [-8.6, 1.97, 15.17], [-5.73, 0.01, 16.82], [-9.55, 3.03, 16.82], [-7.64, 6.06, 16.82], [-9.55, 6.07, 16.82], [-7.64, 8.02, 16.82], [-7.64, 4.11, 16.82], [-5.73, 1.97, 16.82], [-8.6, 0.01, 18.48], [-6.69, 3.03, 18.48], [-4.78, 6.06, 18.48], [-6.69, 6.07, 18.48], [-4.78, 8.02, 18.48], [-10.51, 4.11, 18.48], [-8.6, 1.97, 18.48], [-5.72, 0.06, 20.09], [-9.56, 3.06, 20.16], [-7.63, 6.08, 20.08], [-9.52, 6.08, 20.09], [-7.58, 8.06, 20.23], [-7.66, 4.1, 20.13], [-5.74, 2.02, 20.14], [-8.39, 0.16, 21.81], [-6.68, 3.11, 21.8], [-4.65, 6.01, 21.78], [-6.55, 5.97, 21.6], [-4.68, 7.98, 21.72], [0.92, 4.14, 21.83], [-8.58, 2.11, 21.91], [-3.57, 8.27, 23.42], [-9.71, 3.09, 23.58], [-7.54, 6.13, 23.15], [-9.31, 6.43, 23.15], [-6.8, 7.73, 23.69], [-7.26, 4.38, 23.68], [-6.14, 1.66, 23.32], [-3.63, 5.26, 36.4], [-2.15, 3.43, 35.38], [0.05, 4.42, 34.68], [-2.97, 3.74, 33.1], [0.92, 4.18, 32.32], [-1.2, 3.18, 31.47], [-3.62, 5.32, 30.0], [-2.09, 3.46, 29.17], [0.06, 4.43, 28.34], [-3.01, 3.85, 26.91], [-10.52, 4.05, 25.98], [-1.28, 3.26, 25.34], [-9.04, 6.69, 36.4], [-7.57, 4.86, 35.38], [-5.37, 5.85, 34.68], [-8.38, 5.17, 33.1], [-4.49, 5.61, 32.32], [-6.62, 4.61, 31.47], [-9.04, 6.75, 30.0], [-7.57, 4.88, 29.16], [-5.41, 5.88, 28.41], [-8.55, 5.18, 26.89], [-4.64, 5.68, 26.06], [-6.68, 4.47, 25.46], [-4.26, 2.41, 36.4], [-2.79, 0.58, 35.38], [-0.59, 1.57, 34.68], [-3.6, 0.88, 33.1], [0.28, 1.32, 32.32], [-1.84, 0.32, 31.47], [-4.24, 2.49, 30.0], [-2.73, 0.61, 29.18], [-0.61, 1.61, 28.33], [-3.68, 0.86, 26.93], [0.03, 1.27, 25.95], [-2.22, 0.17, 25.14], [-9.68, 3.84, 36.4], [-8.2, 2.01, 35.38], [-6.0, 3.0, 34.68], [-9.02, 2.31, 33.1], [-5.13, 2.75, 32.32], [-7.25, 1.75, 31.47], [-9.68, 3.87, 30.0], [-8.13, 2.03, 29.12], [-6.0, 3.03, 28.36], [-9.09, 2.19, 26.69], [-5.02, 2.76, 26.06], [-7.01, 1.72, 25.01], [-2.99, 8.12, 36.4], [-1.52, 6.29, 35.38], [0.69, 7.28, 34.68], [-2.33, 6.6, 33.1], [1.56, 7.03, 32.32], [-0.57, 6.03, 31.47], [-2.96, 8.18, 30.01], [-1.49, 6.31, 29.2], [0.65, 7.28, 28.39], [-2.43, 6.57, 26.93], [1.46, 7.12, 26.02], [-0.61, 5.96, 25.42], [-10.31, 0.98, 36.4], [-6.93, 7.72, 35.38], [-6.64, 0.14, 34.68], [-7.74, 8.03, 33.1], [-3.86, 8.46, 32.32], [-5.98, 7.46, 31.47], [-10.3, 1.07, 29.97], [-6.93, 7.75, 29.17], [-6.66, 0.14, 28.42], [-7.9, 8.08, 26.9], [-3.88, 8.44, 26.08], [-6.07, 7.59, 25.39]], "largest_force_eV_per_A": 0.02}, "notes_on_the_results": {"warnings": ["The Fermi level has reached r²SCAN's own conduction band, whose carriers hold it back, so the barriers are less sure. The edges are read just behind the relaxed atoms."]}, "run_times": ["structure search with the learned potential PET-MAD and D3 (226 atoms): 456 s on 16 vCPUs (Intel Xeon).", "r²SCAN+rVV10 potentials and edges of a bulk crystal in our DFT code (7 atoms): 7 s on 16 vCPUs (AMD EPYC).", "HSE06 band edges of a bulk crystal in our DFT code (7 atoms): 10 s on 16 vCPUs (AMD EPYC).", "r²SCAN+rVV10 relaxation of a slab in our DFT code, 3 runs (72 to 226 atoms): 93 to 1,423 s each on 16 vCPUs (AMD EPYC, Intel Xeon).", "r²SCAN+rVV10 single point of a slab in our DFT code (226 atoms): 452 s on 60 vCPUs (Intel Xeon).", "r²SCAN+rVV10 single point of a slab in our DFT code, 2 runs (72 to 154 atoms): 112 to 265 s each on 16 vCPUs (AMD EPYC)."]}